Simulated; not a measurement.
{"title": "Diffusion of Al through Mo₃Si, as an interstitial", "series": ["Al in silicides, between the sites", "Guests in Mo₃Si, between the sites"], "method": "Plane-wave PAW DFT in our DFT code, in a neutral periodic cell of the ideal crystal, of fixed size, at 0 K, with no zero-point energy or spin–orbit coupling. The learned potential PET-MAD-S 1.6 proposed starting structures, and gives none of the values. r²SCAN relaxed them with quicker settings: a 2×2×2 k-mesh, a smearing of 0.2 eV, coarser grids, larger cores for a host's late metals, and plane waves that fade out around 390 eV. r²SCAN's energies are single points at those structures, on a 5×5×5 mesh (interpolated from a coarser one) with that cutoff at 450 eV and a search for lower electronic and magnetic states, and are extrapolated from a smearing of 0.1 eV to none. PBEsol, RPBE and optB86b-vdW gave single points on the coarse mesh, with spin only where r²SCAN has moments and with those structures stretched to each one's own lattice, and take r²SCAN's correction for the mesh.", "search": "The potential found 18 forms and tried 109 paths between them. r²SCAN then made 46 relaxations, screened the saddles that could matter by single points, and made 42 climbing-image elastic bands, from bent starts. No saddle's vibrations were calculated. The search lets the guest push out a host atom that stays near, but adds no other defect to the ideal crystal. This is diffusion through the perfect lattice, while in a real film grain boundaries are often much faster.", "definitions": "The migration barrier is the highest saddle of the lowest path found on which the guest can travel without end, over the defect's lowest form. The highest saddle over the guest's own element is the solution energy plus the barrier. The guest comes from face-centred cubic Al. A relaxation volume is by how much the defect would swell a free crystal, and directions are on the conventional cell's three axes.", "known_errors": "Interstitials' barriers in compounds haven't been checked against measurements. In tests, a final mesh 1.6 times as dense moved 9 barriers by 0.01 eV on average (0.4% of their size, and 0.03 eV at most), and 21 vacancies' formation energies by 0.03 eV on average (1.4% of their size, and 0.13 eV at most). Cells of twice the size moved 14 barriers by 0.09 eV on average (3.0% of their size, and 0.39 eV at most), and 12 vacancies' formation energies by 0.07 eV on average (2.3% of their size, and 0.29 eV at most). VASP in our DFT code's place moved 7 barriers by 0.01 eV on average (0.3% of their size, and 0.02 eV at most), and 4 vacancies' formation energies by 0.01 eV on average (0.3% of their size, and 0.02 eV at most). The search can miss a lower path or form. Of 53 routes that a test searched again, twice as hard and with other potentials, 4 ended with a saddle or a resting form over 0.1 eV lower, and 2 with one that much higher, by up to 23% of the barrier. ", "doubts": ["Some of these results are doubtful; see the notes after them."], "host": {"name": "Mo₃Si", "structure": "Cr₃Si type (A15)", "space_group": "Pm-3n (223)", "r²SCAN lattice constants, Å": [4.884, 4.884, 4.884], "r²SCAN bulk modulus, GPa": 264, "supercell": "128 sites, at least 13.81 Å from their images", "formation energy, eV per atom": {"r²SCAN": -0.33, "PBEsol": -0.37, "RPBE": -0.31, "optB86b-vdW": -0.31}, "r²SCAN mean Bader charges, e": {"Mo": 0.21, "Si": -0.62}, "r²SCAN chemical potentials, in eV from the pure elements'": {"Mo-rich": {"Mo": 0.0, "Si": -1.32}, "Si-rich": {"Mo": -0.44, "Si": 0.0}}}, "values": {"migration barrier, eV": {"r²SCAN": 1.45, "PBEsol": 1.4, "RPBE": 1.44, "optB86b-vdW": 1.39}, "solution energy, eV": {"r²SCAN": 6.03, "PBEsol": 6.04, "RPBE": 5.53, "optB86b-vdW": 5.72}, "highest saddle over the guest's own element, eV": {"r²SCAN": 7.47, "PBEsol": 7.44, "RPBE": 6.97, "optB86b-vdW": 7.11}, "directions": "That barrier is for travel in all three dimensions.", "with the guest never resting on a host atom's site": {"lowest such form over the lowest of all, eV": {"r²SCAN": 0.05, "PBEsol": 0.05, "RPBE": 0.09, "optB86b-vdW": 0.05}, "migration barrier from that form, eV": {"r²SCAN": 1.41, "PBEsol": 1.36, "RPBE": 1.37, "optB86b-vdW": 1.35}}, "agreement": "r²SCAN, PBEsol, RPBE and optB86b-vdW put the migration barrier from 1.39 to 1.45 eV, a spread of 4% of r²SCAN's value."}, "rates": {"about": "Each is log₁₀ of a rate in s⁻¹, as ν exp(−E/kT) with that functional's energy. ν is 3.3 THz, the frequency in a sine-shaped well of the limiting hop's r²SCAN height, length and mass. That leaves out the entropy and the number of equivalent hops, which can add two or more decades, and an error of 0.1 eV is 0.75 decades at 400 °C.", "one interstitial's passages over the highest saddle": {"100 °C": {"r²SCAN": -7.1, "PBEsol": -6.4, "RPBE": -7.0, "optB86b-vdW": -6.2}, "400 °C": {"r²SCAN": 1.7, "PBEsol": 2.0, "RPBE": 1.7, "optB86b-vdW": 2.1}, "800 °C": {"r²SCAN": 5.7, "PBEsol": 5.9, "RPBE": 5.7, "optB86b-vdW": 6.0}}}, "the lowest form, in r²SCAN": {"form": "The guest is on a site of Si, 0.13 Å from its centre. Empty or shared site: Mo (2.9 Å from the guest). An atom of Si (2.4 Å from the guest) lies off the sites, 2.29 Å from an atom of Mo. An atom of Mo (3.9 Å from the guest) lies off the sites, 2.29 Å from an atom of Si.", "guest's nearest atoms' distances, Å": {"Si": [2.42], "Mo": [2.65, 2.69, 2.7, 2.71, 2.71, 2.77, 2.78, 2.78, 2.85, 2.87, 2.88]}, "guest's Bader charge, e": 1.48, "guest's Bader volume, Å³": 7.0, "guest's moment, μB": 0.0, "relaxation volume, Å³": 22.8, "atoms around the guest (x y z from it, Å)": "Si -0.66 -1.30 -1.93; Mo -0.02 1.16 2.38; Mo 1.21 2.40 -0.11; Mo 2.46 -0.07 1.12; Mo -0.02 -1.30 2.38; Mo -1.25 2.40 -0.11; Mo -2.52 -0.05 1.16; Mo 1.20 -2.51 -0.11; Mo 0.03 1.10 -2.56; Mo 2.53 -0.01 -1.31; Mo -1.29 -2.56 0.01; Mo -2.58 -0.02 -1.27"}, "the highest saddle, in r²SCAN": {"on a hop in which": "an atom of Si moves 2.19 Å, the guest moves 2.12 Å, an atom of Mo moves 1.53 Å and an atom of Mo moves 1.38 Å", "guest's nearest atoms' distances, Å": {"Si": [2.15], "Mo": [2.31, 2.31, 2.31, 2.68, 2.69, 2.71]}, "guest's Bader charge, e": 1.63, "guest's Bader volume, Å³": 5.9, "guest's moment, μB": 0.0, "relaxation volume, Å³": 22.1, "atoms around the guest (x y z from it, Å)": "Si 1.26 -1.22 1.24; Mo -2.05 -0.91 -0.55; Mo 0.93 0.56 -2.04; Mo -0.54 2.06 0.91; Mo -1.68 -0.75 1.96; Mo 0.78 -1.95 -1.69; Mo 1.97 1.69 0.76; Si -1.67 1.69 -1.68; Mo -0.44 -3.20 0.78; Mo 0.79 0.46 3.22; Mo 3.24 -0.77 -0.45; Mo -1.67 -0.75 -2.94; Mo -2.93 1.70 0.76; Mo 0.78 2.95 -1.69"}, "path": {"about": "Energies here are r²SCAN's with the quicker settings, over form A, which is the lowest with the final ones. These hops can be repeated without end, and each round advances the guest by 2.44 Å along [1 0 0] on average.", "forms": {"A": {"energy, eV": 0.0, "form": "The guest is on a site of Si, 0.13 Å from its centre. Empty or shared site: Mo (2.9 Å from the guest). An atom of Si (2.4 Å from the guest) lies off the sites, 2.29 Å from an atom of Mo. An atom of Mo (3.9 Å from the guest) lies off the sites, 2.29 Å from an atom of Si."}, "B": {"energy, eV": 0.72, "form": "The guest lies off the sites, 0.79 Å from the nearest. Empty or shared site: Mo (0.8 Å from the guest). An atom of Mo (2.3 Å from the guest) lies off the sites, 2.3 Å from an atom of Si."}, "C": {"energy, eV": 1.23, "form": "The guest lies off the sites, 1.73 Å from the nearest."}}, "hops": [{"from": "A", "to": "B", "in which": "an atom of Si moves 2.19 Å, the guest moves 2.12 Å, an atom of Mo moves 1.53 Å and an atom of Mo moves 1.38 Å", "top, eV": 1.47}, {"from": "B", "to": "C", "in which": "an atom of Mo moves 1.0 Å and the guest moves 0.95 Å", "top, eV": 1.28}, {"from": "C", "to": "B", "in which": "an atom of Mo moves 1.0 Å and the guest moves 0.95 Å", "top, eV": 1.28}, {"from": "B", "to": "A", "in which": "an atom of Si moves 2.19 Å, the guest moves 2.12 Å, an atom of Mo moves 1.53 Å and an atom of Mo moves 1.38 Å", "top, eV": 1.47}, {"from": "A", "to": "A", "in which": "an atom of Mo moves 1.9 Å and an atom of Si moves 1.34 Å", "top, eV": 0.82}]}, "notes_on_the_results": {"doubts": ["The search stopped with hops still untried that might give a lower path."]}, "run_times": ["r²SCAN relaxation of the perfect supercell, in our DFT code (128 atoms): 153 s on 16 vCPUs (Intel Xeon).", "r²SCAN single points at the full cutoff, on the fine mesh with a search for lower electronic states, and on the coarse mesh, in our DFT code, 6 runs (128 to 129 atoms): 40 to 52 s each on one H100.", "single points in PBEsol, RPBE, optB86b-vdW, in our DFT code, 2 runs (128 to 129 atoms): 12 to 33 s each on one H100.", "relaxations of a reference crystal or molecule in each functional, in our DFT code, 8 runs (1 to 8 atoms): 5 to 21 s each on 8 vCPUs (AMD EPYC).", "a search for forms and paths with the learned potential PET-MAD-S 1.6, which only proposes structures, 2 runs (129 atoms): 3,949 to 5,576 s each on 8 vCPUs (AMD EPYC).", "a stretch of the search for the lowest path, which is many r²SCAN relaxations and elastic bands, in our DFT code (129 atoms): 1,978 s on one H100."]}